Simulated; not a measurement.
{"formula": "Ca10Sn6F", "space_group": "I-42m", "property": "plasma frequency and Fermi velocity", "method": {"name": "r²SCAN", "program": "The DFT code and BoltzTraP2 26.3.1", "known_error": "In our tests on 28 metals, its plasma frequencies missed the measured ones by 13% in the median and were mostly too high, most of all in the magnets Fe and FeSn, at 1.7 and 2.6 times the measured."}, "notes": ["BoltzTraP2 interpolated the bands from 728 irreducible k-points. The sums over the Fermi surface are at 300 K, without spin–orbit coupling. The plasma frequency is Drude's, unscreened. All electrons are taken to have one mean free path λ, which isn't calculated. Correlations that make electrons heavier are left out."], "structure": {"cell": {"a": 8.176, "c": 15.057}, "sites": [["Ca", "4d", 0, 0.5, 0.25], ["Ca", "8i", 0.1603, 0.1603, 0.0993], ["Ca", "8i", 0.1775, 0.1775, 0.3917], ["Sn", "4c", 0, 0.5, 0], ["Sn", "8i", 0.1253, 0.1253, 0.7446], ["F", "2a", 0, 0, 0]], "relaxed_in": "r²SCAN", "starting_structure": "a guess, made by putting other elements into another crystal's structure, and relaxing or resizing it with learned potentials"}, "values": {"plasma_frequency_eV": 1.11, "rms_fermi_velocity_1e5_m_per_s": 1.33, "resistivity_times_mean_free_path_1e-16_ohm_m2": 60.0, "lowest_plasma_frequency_eV": 0.98, "highest_plasma_frequency_eV": 1.33, "resistivity_times_mean_free_path_along_best_axis_1e-16_ohm_m2": 44.3, "resistivity_times_mean_free_path_along_worst_axis_1e-16_ohm_m2": 73.0}, "ground_state": {"method": "r²SCAN", "program": "dft", "energy_above_hull_meV_per_atom": 5, "magnetic_order": "none"}, "notes_on_the_results": {"notes": ["The plasma frequency is 0.98 eV in the ab plane and 1.33 along c, with a root mean square of 1.11. On their own k-mesh, these sums have 0.79 states per eV and atom at the Fermi level.", "The resistivity times λ is 73.0 × 10⁻¹⁶ Ω m² in the ab plane and 44.3 along c, with a harmonic mean of 60.0."]}, "run_times": {"this_property": ["r²SCAN single point with band energies, 9 runs (17 atoms, 5×5×5 k-mesh): from 16 s (bands at 20 k-points) to 1.9 min (bands at 728 k-points) on 16 vCPUs (AMD EPYC), summing to 8.8 min.", "BoltzTraP2, band interpolation and Boltzmann transport, 5 runs (17 atoms, 6 bands): from 2 s (50 irreducible k-points) to 7 s (728 irreducible k-points) on 4 vCPUs (AMD EPYC), summing to 19 s.", "Together these used 2.4 vCPU-hours."]}}